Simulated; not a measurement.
{"series": "Adsorption of compounds of Al on bare wurtzite ZnO(10-10), beyond DFT", "what_changes": "the ligands", "about": "These values are gathered from the members' own records, and the series may have further members that aren't given here. A pair of members is compared in the methods that have both. The methods disagree on it if two put it in opposite orders, each by more than any stated margin, and it's otherwise too close to tell if one is within that margin. Signs are counted likewise. A percentage is null where the mean size is within the margin. Agreement between methods doesn't show that they're right.", "quantities": [{"quantity": "adsorption energy, in eV", "methods_and_checks": ["Plane-wave PAW DFT, with one adsorbate in a periodic slab's cell. A learned potential proposed the poses, r²SCAN+rVV10 relaxed the best, and the other functionals took its lowest structure, which they relaxed again on metals and left as it was elsewhere, so another form may be lower in them. Each value is for the lowest structure found in which the adsorbate stays whole, counted from the clean slab and the free adsorbate, and is negative for binding. A member that reacted in every start, or in effect in its lowest structure, is missing. Reactions weren't searched for and no barrier was calculated, so a member with no remark on a lower product may be only metastable too. Members can also differ in their cell, as each one's coverage shows, and unlike surfaces in their slab's thickness and in how fully they're ended. The methods beyond DFT are single points on r²SCAN+rVV10's structures. The RPA takes the whole slab and PBEsol's orbitals, and rSE adds renormalised single excitations. A CCSD(T)-corrected value is RPA+rSE's on the slab, or failing that r²SCAN+rVV10's, plus CCSD(T)'s difference from it on a capped cluster."], "members": [{"member": "AlCl3", "note": "0.7 per nm²; Al bonded to the surface's O at 1.87 Å; counted from the monomer, though its vapour can be largely dimers; in r²SCAN+rVV10 its class is unchecked against measurements; in RPA+rSE its class is unchecked against measurements", "RPA+rSE": -3.58, "RPA": -3.31, "r²SCAN+rVV10": -3.75, "rev-vdW-DF2": -3.31, "RPBE-D3": -3.39, "HSE06-D3": -3.89, "ωB97M-V": -3.87}, {"member": "AlMe2Cl", "note": "0.7 per nm²; Al bonded to the surface's O at 1.81 Å; counted from the monomer, though its vapour can be largely dimers; the search also met a lower product of a reaction, at -3.26 eV in r²SCAN+rVV10; in r²SCAN+rVV10 its class is unchecked against measurements; in RPA+rSE its class is unchecked against measurements", "RPA+rSE": -2.69, "RPA": -2.58, "r²SCAN+rVV10": -2.87, "rev-vdW-DF2": -2.48, "RPBE-D3": -2.67, "HSE06-D3": -2.99, "ωB97M-V": -2.92}, {"member": "AlMe3", "note": "0.7 per nm²; Al bonded to the surface's O at 1.81 Å; counted from the monomer, though its vapour can be largely dimers; the search also met a lower product of a reaction, at -2.85 eV in r²SCAN+rVV10; in r²SCAN+rVV10 its class is unchecked against measurements; in RPA+rSE its class is unchecked against measurements", "RPA+rSE": -2.23, "RPA": -2.16, "r²SCAN+rVV10": -2.49, "rev-vdW-DF2": -2.15, "RPBE-D3": -2.31, "HSE06-D3": -2.57, "ωB97M-V": -2.5}], "agreement": {"margin": 0.05, "all methods": {"on_each_member's_sign": {"agree": 3, "disagree": 0}, "on_each_pair's_order": {"agree": 3, "disagree": 0}}, "RPA against RPA+rSE": {"on_each_member's_sign": {"agree": 3, "disagree": 0}, "on_each_pair's_order": {"agree": 3, "disagree": 0}, "mean_difference": 0.15, "mean_absolute_difference_as_percent_of_the_mean_size": 5.3, "mean_absolute_difference_in_changes_between_members_as_percent_of_their_mean_size": 14.8}, "r²SCAN+rVV10 against RPA+rSE": {"on_each_member's_sign": {"agree": 3, "disagree": 0}, "on_each_pair's_order": {"agree": 3, "disagree": 0}, "mean_difference": -0.203, "mean_absolute_difference_as_percent_of_the_mean_size": 7.2, "mean_absolute_difference_in_changes_between_members_as_percent_of_their_mean_size": 6.7}, "rev-vdW-DF2 against RPA+rSE": {"on_each_member's_sign": {"agree": 3, "disagree": 0}, "on_each_pair's_order": {"agree": 3, "disagree": 0}, "mean_difference": 0.187, "mean_absolute_difference_as_percent_of_the_mean_size": 6.6, "mean_absolute_difference_in_changes_between_members_as_percent_of_their_mean_size": 14.1}, "RPBE-D3 against RPA+rSE": {"on_each_member's_sign": {"agree": 3, "disagree": 0}, "on_each_pair's_order": {"agree": 3, "disagree": 0}, "mean_difference": 0.0433, "mean_absolute_difference_as_percent_of_the_mean_size": 3.4, "mean_absolute_difference_in_changes_between_members_as_percent_of_their_mean_size": 20.0}, "HSE06-D3 against RPA+rSE": {"on_each_member's_sign": {"agree": 3, "disagree": 0}, "on_each_pair's_order": {"agree": 3, "disagree": 0}, "mean_difference": -0.317, "mean_absolute_difference_as_percent_of_the_mean_size": 11.2, "mean_absolute_difference_in_changes_between_members_as_percent_of_their_mean_size": 3.0}, "ωB97M-V against RPA+rSE": {"on_each_member's_sign": {"agree": 3, "disagree": 0}, "on_each_pair's_order": {"agree": 3, "disagree": 0}, "mean_difference": -0.263, "mean_absolute_difference_as_percent_of_the_mean_size": 9.3, "mean_absolute_difference_in_changes_between_members_as_percent_of_their_mean_size": 4.4}}}]}